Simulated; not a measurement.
{"formula": "Nb3WS6", "space_group": "P6_322", "property": "magnetic ground state among collinear orders", "method": {"name": "r²SCAN", "program": "dft", "known_error": "On metals with no moment on V to Ni or in an f shell in our tests, it told rightly whether a magnet has a net moment or is an antiferromagnet in 4 of 7, gave moments to 7 of 18 that have no magnetic order, and made weak magnets' moments several times too large. Its competing phases and elements may have used any of our builds. Put on one zero, their energies agreed within 0.13 meV per atom in nine of ten, but about one magnetic run in fifty ended in another state."}, "notes": ["The moments are spins alone, and a site's is that within a sphere whose radius is about 0.4 of its atom's shortest bond.", "The values with spin–orbit coupling rest on a further run, with no atom moved and the spins started along c. All the others leave it out.", "The magnetic orders were compared without spin–orbit coupling, which is strong on W, and can change which is lowest.", "r²SCAN can give a metal moments that are too large, or that the real one lacks, and can choose the wrong order."], "caution": "Some of these results are doubtful; see the notes after them.", "structure": {"cell": {"a": 5.79, "c": 12.242}, "sites": [["Nb", "2a", 0, 0, 0], ["Nb", "4f", "1/3", "2/3", 0.5038], ["W", "2c", "1/3", "2/3", 0.25], ["S", "12i", 0.0048, 0.336, 0.1288]], "relaxed_in": "r²SCAN", "starting_structure": "a guess, made by putting other elements into another crystal's structure, and relaxing or resizing it with learned potentials"}, "values": {"magnetic_order": "antiferromagnetic", "kind_of_order_is_decided_in_this_method": true, "net_moment_μB_per_formula_unit": 0.0, "site_moments_μB": {"W": [0.53, -0.53]}, "with_spin_orbit": {"sizes_of_spin_moments_μB": {"W": 0.51}}, "without_it_on_the_same_k_points": {"sizes_of_spin_moments_μB": {"W": 0.53}}, "list_of_orders": [{"order": "the ground state's order (spins opposed in 2/3 of the W–W pairs at 5.79 Å and 2/3 at 6.97 Å)", "energy_meV_per_magnetic_atom": -10.7}, {"order": "spins opposed in 2/3 of the W–W pairs at 5.79 Å and half at 6.97 Å", "energy_meV_per_magnetic_atom": -6.6}, {"order": "spins opposed in 2/3 of the W–W pairs at 5.79 Å and 1/3 at 6.97 Å", "energy_meV_per_magnetic_atom": -3.5}, {"order": "parallel spins", "energy_meV_per_magnetic_atom": 0}]}, "ground_state": {"method": "r²SCAN", "program": "dft", "energy_above_hull_meV_per_atom": 90}, "notes_on_the_results": {"notes": ["By their coarse meshes of k-points, the list's energies can be several meV off.", "Spins are opposed in 2/3 of the W–W pairs at 5.79 Å and in 2/3 at 6.97 Å. The spins form alternating (110) layers, 2.9 Å apart.", "This is the lowest state found from nine collinear starts. The list's distances and energies, per W, are from rougher runs with fewer k-points, on the structure to which parallel spins first relaxed. With the two compared states relaxed and with the full k-points, this state lies 6.7 meV per W below parallel spins. The list leaves out further states, from +10.4 up.", "Parallel spins gain 7.2 meV per W on leaving the crystal's symmetry, under which the electrons share a degenerate level's orbitals equally. That comes from filling some of those orbitals rather than others, together with the distortion, and mostly from the filling if the atoms hardly move. The comparison of the orders allows for it.", "The ground state's bands, in r²SCAN, touch or overlap only slightly, and that functional can close a real gap."]}}